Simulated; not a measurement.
{"subject": "The ideal tensile strength of the (10-13)[1-210] symmetric tilt boundary of Ru (hcp)", "series": ["Tensile strength of grain boundaries in Ru (hcp): symmetric tilt about [1-210]", "Tensile strength of grain boundaries in Ru (hcp): twins by 180° about the boundary's normal", "Tensile strength of the (10-13)[1-210] symmetric tilt boundary in hcp crystals"], "method": "Plane-wave PAW DFT in VASP 6.6.1 (our patched build, which its runs name), at 0 K, without vibrations or spin–orbit coupling. A periodic bicrystal is stretched along its boundaries' normal, with its width held at the bulk's and no shear strain, and its atoms are relaxed at each step. The strength is the highest normal stress on that path. r²SCAN, PBEsol and RPBE each have a path of their own, on their own lattice and with their own random shaking. The cell is too small for a crack or a dislocation to start locally, so this is an ideal strength, far above a real one. The cell has 44 sites, is 2.7 Å across at its narrowest, and has two equivalent boundaries about 13 Å apart. Their starting form was proposed by a search on potentials, relaxed by DFT in our DFT code, and scaled to VASP's lattice. Strains count from that clean cell's height. The steps are of 3% strain, until the stress has fallen by a fifth, or for three steps after its highest. A bicrystal goes on past such a fall while it has slid more than it has opened, and for up to six steps after its highest while its stress is rising again. Two more, of 1.5% and 0.75%, then start from the highest point so far, and from any earlier peak that it fell a fifth from. Each step's start is shaken by 0.02 Å, and relaxed without symmetry, by an optimiser of ours, to 0.008 eV/Å, or until its stress is 30% under the highest. So a stress that is marked as not fully relaxed shows only where we stopped, and might have fallen to nothing. No test for saddles follows, and the highest point usually lies slightly past an instability. The perfect crystal is stretched along the same direction, but unshaken and in its smallest cell, so no slip or longer wave can lower its strength. The datasets are Ru_pv, the cutoff is 450 eV, and the Gaussian smearing is 0.15 eV. The bicrystal's mesh is 11×4×1. Stresses are corrected for the basis's own (Pulay) stress, which was found from the bulk's energies, and is +0.2 GPa in r²SCAN. The k-points that are listed for the lattice's runs are counted before the crystal's symmetry reduced them. The paths have no spin. r²SCAN's highest point is also solved from a start with parallel moments on its transition metals, though a rough first run in PBEsol can remove weak ones.", "known_errors": "In our tests, other shaking and a finer k-mesh changed 15 strengths of six boundaries by a median 2%, but one by over 10% (Cu with Bi), and moved Cu's stresses before the peak by up to 9% of its strength, and Al's by about 5%. Merely rerunning an Ir boundary that rearranges changed its strength by up to 12%. Doubling the cell's narrow side lowered the strength of Mo's Σ5 (310) by 11%, and made the Σ3 (111) of Mo and W give way sooner too, but didn't change that of NiAl's Σ5 (310). A second code, our DFT code, with the unstretched cell's height and shear relaxed, gave seven r²SCAN strengths from 5% lower to 0.5% higher. ", "lab_check": "Ideal strengths of grain boundaries have no lab check, as real ones fail from flaws at far lower stresses.", "the_perfect_crystal": {"strain_percent_and_stress_GPa": {"r²SCAN": [[0.0, -0.1], [3.0, 16.9], [6.0, 29.6], [9.0, 38.2], [12.0, 40.7], [12.75, 40.2], [13.5, 39.2], [15.0, 37.5], [18.0, 35.0], [21.0, 33.5]], "PBEsol": [[0.0, -0.4], [3.0, 17.3], [6.0, 30.4], [9.0, 39.4], [12.0, 42.8], [12.75, 42.4], [13.5, 41.6], [15.0, 39.8], [18.0, 37.4], [21.0, 36.0]], "RPBE": [[0.0, -0.1], [3.0, 14.9], [6.0, 26.0], [9.0, 33.4], [12.0, 35.4], [12.75, 34.9], [13.5, 34.1], [15.0, 32.5], [18.0, 30.5], [21.0, 29.2]]}, "strength_GPa": {"r²SCAN": 40.7, "PBEsol": 42.8, "RPBE": 35.4}, "r²SCAN_at_the_highest_stress": {"mean_sideways_stress_GPa": 18.6, "shear_stress_on_the_plane_GPa": 3.2}}, "the_boundary": {"strain_percent_and_stress_GPa": {"r²SCAN": [[0.0, -0.2], [3.0, 16.0], [6.0, 28.1], [9.0, 36.2], [9.75, 37.4], [10.5, 36.1], [12.0, 22.5, "not fully relaxed"]], "PBEsol": [[0.0, -0.5], [3.0, 16.4], [6.0, 29.1], [9.0, 37.7], [10.5, 40.2], [11.25, 38.7], [12.0, 36.0], [15.0, 25.3, "not fully relaxed"]], "RPBE": [[0.0, -0.4], [3.0, 14.0], [6.0, 24.7], [9.0, 31.7], [10.5, 33.6], [11.25, 31.7], [12.0, 21.5, "not fully relaxed"]]}, "strength_GPa": {"r²SCAN": 37.4, "PBEsol": 40.2, "RPBE": 33.6}, "r²SCAN_at_the_highest_stress": {"mean_sideways_stress_GPa": 16.4, "shear_stress_on_the_plane_GPa": 0.0}, "r²SCAN_structures": {"most_stretched_bond": {"atoms": "Ru–Ru", "length_A": {"at_0_percent": 2.69, "at_the_highest_stress": 3.06}, "its_nearer_atom_from_a_boundary_A": 2.3}, "roomiest_hole": {"at_0_percent": {"radius_to_the_nearest_nucleus_A": 2.0, "that_atom's_first_distance_from_a_boundary_A": 1}, "at_the_highest_stress": {"radius_to_the_nearest_nucleus_A": 2.1, "that_atom's_first_distance_from_a_boundary_A": 1}, "at_12_percent_not_fully_relaxed": {"radius_to_the_nearest_nucleus_A": 2.6, "that_atom's_first_distance_from_a_boundary_A": 4}}, "largest_sideways_slip_between_neighbours_A": {"at_the_highest_stress": 0.1, "at_12_percent_not_fully_relaxed": 0.8}}}, "result": {"strength_GPa": {"r²SCAN": 37.4, "PBEsol": 40.2, "RPBE": 33.6}, "change_from_the_perfect_crystal_percent": {"r²SCAN": -8.2, "PBEsol": -6.1, "RPBE": -5.2}, "agreement": "The methods span 16% of the highest strength. In r²SCAN, PBEsol and RPBE it's within 10% of the perfect crystal, which is too close to tell."}, "structure": {"about": "The bicrystal at its highest stress, relaxed in r²SCAN, in Cartesian Å. Its boundaries began near 0.5 and 0.0 of its height.", "cell": [[2.708, 0.0, 0.0], [-1.354, 8.23, 0.0], [0.0, 0.0, 29.621]], "atoms": ["Ru 2.03 3.49 -0.01", "Ru -0.68 7.31 -0.01", "Ru 2.03 0.95 1.42", "Ru 0.67 5.41 1.51", "Ru 0.68 3.01 2.50", "Ru -0.68 7.48 2.90", "Ru -0.68 5.04 3.89", "Ru 2.03 1.32 4.21", "Ru 0.68 7.08 5.27", "Ru 0.68 3.31 5.54", "Ru 0.68 0.87 6.60", "Ru -0.68 5.34 6.89", "Ru 2.03 2.90 7.92", "Ru 0.68 7.37 8.21", "Ru 0.68 4.93 9.27", "Ru 0.68 1.16 9.53", "Ru -0.68 6.92 10.60", "Ru 2.03 3.20 10.92", "Ru 2.03 0.76 11.91", "Ru 0.68 5.23 12.29", "Ru 0.68 2.83 13.30", "Ru -0.68 7.29 13.39", "Ru -0.68 4.75 14.81", "Ru 2.03 0.92 14.80", "Ru -0.67 7.29 16.23", "Ru 0.68 2.83 16.31", "Ru 0.68 5.23 17.31", "Ru 2.03 0.76 17.71", "Ru 2.03 3.20 18.70", "Ru -0.67 6.92 19.02", "Ru 0.68 1.16 20.09", "Ru 0.68 4.93 20.35", "Ru 0.68 7.37 21.41", "Ru 2.03 2.90 21.70", "Ru -0.68 5.34 22.73", "Ru 0.68 0.87 23.02", "Ru 0.68 3.31 24.08", "Ru 0.68 7.08 24.34", "Ru 2.03 1.32 25.40", "Ru -0.68 5.04 25.73", "Ru -0.68 7.48 26.72", "Ru 0.68 3.01 27.10", "Ru 0.68 5.41 28.11", "Ru 2.03 0.95 28.20"]}, "run_times": ["r²SCAN stresses of the perfect crystal, for its lattice, in VASP (2 atoms): 288 s on 16 vCPUs (Intel Xeon).", "PBEsol stresses of the perfect crystal, for its lattice, in VASP (2 atoms): 102 s on 16 vCPUs (Intel Xeon).", "RPBE stresses of the perfect crystal, for its lattice, in VASP (2 atoms): 102 s on 16 vCPUs (Intel Xeon).", "r²SCAN relaxation in VASP, 7 runs (44 atoms): 1,306 to 9,959 s each on 32 vCPUs (AMD EPYC, Intel Xeon).", "r²SCAN single point from other starting moments in VASP (44 atoms): 1,353 s on 32 vCPUs (AMD EPYC).", "PBEsol relaxation in VASP, 8 runs (44 atoms): 841 to 6,073 s each on 32 vCPUs (AMD EPYC, Intel Xeon).", "RPBE relaxation in VASP, 7 runs (44 atoms): 764 to 8,033 s each on 32 vCPUs (AMD EPYC, Intel Xeon).", "r²SCAN relaxation in VASP, 10 runs (2 atoms): 117 to 508 s each on 16 vCPUs (AMD EPYC, Intel Xeon).", "r²SCAN single point from other starting moments in VASP (2 atoms): 376 s on 16 vCPUs (Intel Xeon).", "PBEsol relaxation in VASP, 10 runs (2 atoms): 42 to 122 s each on 16 vCPUs (AMD EPYC, Intel Xeon).", "RPBE relaxation in VASP, 10 runs (2 atoms): 54 to 171 s each on 16 vCPUs (AMD EPYC)."]}